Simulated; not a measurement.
{"formula": "NiPS", "space_group": "Pmn2_1", "property": "band gap", "method": {"name": "HSE06, without phonons or spin–orbit coupling", "program": "dft", "known_error": "In our tests HSE06 and r²SCAN disagreed on which magnets are half-metals, as on Co₂MnSi and Co₂FeSi, and we have no test of one spin's gap against measurement."}, "notes": ["HSE06 exaggerates a metal's splitting of the spins, and can make a half-metal of one that really has no such gap, or no moments.", "The calculation keeps the crystal's symmetry, so it could miss a gap that needs orbitals or charges to order, or atoms to pair."], "caution": "Some of these results are doubtful; see the notes after them.", "values": {"band_gap_eV": 0.0, "gap_of_one_spin_eV": 1.38, "sizes_of_the_largest_moments_within_atomic_spheres_μB": {"Ni": 1.02}}, "structure": {"cell": {"a": 3.463, "b": 4.588, "c": 5.496}, "sites": [["Ni", "2a", 0, 0.238, 0], ["P", "2a", 0, 0.056, 0.384], ["S", "2a", 0, 0.4305, 0.6142]], "relaxed_in": "r²SCAN", "starting_structure": "a guess, made by putting other elements into a known structure and scaling its cell"}, "ground_state": {"method": "r²SCAN", "program": "dft", "energy_above_hull_meV_per_atom": 31, "band_gap_eV": 0.0, "magnetic_order": "ferromagnetic", "kind_of_order_is_decided_in_this_method": false}, "notes_on_the_results": {"notes": ["It is a half-metal in HSE06: the minority spin has a gap of 1.38 eV, with the Fermi level about 0.6 eV above the gap's lower edge.", "In r²SCAN it isn't a half-metal.", "HSE06's run for the gap ends with other moments than the ground state's: the net moment per formula unit goes from 0.55 to 1.00 μB.", "The remaining notes are on the crystal's structure and ground state.", "The crystal's relaxation began in space group P2_1 with 6 atoms in the primitive cell, and ended within 0.03 Å of the higher symmetry of space group Pmn2_1.", "The crystal lies 31 meV per atom above another structure of this formula, one built by analogy with a form of PdPS, in space group Pbcn.", "The magnetic order is undecided, since the lowest states are too close to rank with confidence. DFT often gives a metal weak moments that the real one lacks, so this one's may not be real."]}, "run_times": {"this_property": ["HSE06 single point with band energies, 3 runs (6 atoms, 216 k-points, spin-polarised): from 50 s (bands at 1 k-point) to 97 s (bands at 9 k-points) on 16 vCPUs (Intel Xeon), summing to 3.6 min.", "PBEsol+U single point, 6 runs (6 atoms, 32 k-points, spin-polarised): 6 to 13 s each on 4 vCPUs (Intel Xeon), summing to 60 s.", "PBEsol+U search for the lowest filling of the orbitals (6 atoms, 32 k-points, spin-polarised, light settings): 23 s on 4 vCPUs (Intel Xeon).", "Together these used 63 vCPU-minutes."]}}